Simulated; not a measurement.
{"material": "P-4m2 CdZnTe₂(100) [zincblende (110)] on I4mm BaSrTi₂O₆(100) [perovskite (110)]", "family": "junctions of semiconductors and insulators", "design": {"substrate": "BaSrTi2O6", "film": "CdZnTe2", "fit": 1}, "method": "One abrupt interface between two stoichiometric slabs in vacuum, at 0 K, with the film strained to the substrate. Indices are on the axes of each space group's standard setting. Each crystal was relaxed beforehand in r²SCAN+rVV10 in VASP. The learned potential PET-MAD ranked its faces and endings, and with D3 chose the arrangement, and but for magnetic metals and some other magnets set the film's thinning and inner displacements and each slab's far face, which DFT holds as they are. r²SCAN+rVV10 in our DFT code (PAW, 480 eV, dipole correction) relaxed up to 6 Å on each side of the interface, and the same atoms of each slab alone, for up to three pairs of endings. The values are those of the pair with the highest work of separation less the cost of its two cuts, which is the potential's less what the bare slabs gain in DFT. Band edges are those of the unstrained bulk crystals in HSE06, plus any spin–orbit shift from r²SCAN in VASP, lined up by the atoms' potentials in each slab's middle, and followed to the interface along any field there.", "check_against_measurements": {"summary": "The valence offsets were compared with published measurements on 103 pairs, whatever face was measured, and the conduction offsets on 40, many of them derived from measured gaps. They were 0.91 and 0.93 eV off (root mean square). Half of the valence offsets were within 0.38 eV, but 19 missed by over 1 eV, and the worst by 3.9 eV. Sorted afterwards, those with a face that is said to be made neutral by a partly filled plane, or with a warning of a field, did no better than predicting no change, and those with a gap of over 6 eV were about 1.2 eV off. The work and the dipole are unchecked. About a fifth of the library was added after this comparison: most of its magnets, ordered alloys and semimetals, every crystal of over 24 atoms, and those with Pr, Nd or a noble gas.", "properties": {"valence offset": {"bar": "missed, with a mean error in a change of 0.92 eV, against a bar of 0.35 and 1.76 for predicting no change", "least_change_taken_as_resolved": "0.95 eV"}, "conduction offset": {"bar": "missed, with a mean error in a change of 0.70 eV, against a bar of 0.35 and 1.42 for predicting no change", "least_change_taken_as_resolved": "0.95 eV"}}}, "known_limit": "Our DFT code often warns that a k-mesh, which is shifted off Γ, lacks the crystal's symmetry. For 107 bulk crystals with that warning, the HSE06 gaps were within 0.1 eV of VASP's. Its effect on the slabs is untested.", "warnings": ["Under this face, CdZnTe₂'s ordered cell has planes with unlike shares of Cd and Zn, where a random alloy's are alike. So its bare levels and the values belong to this ordering and ending, and needn't be the alloy's.", "BaSrTi₂O₆ is a small ordered cell, which stands for a crystal whose mixed atoms are usually disordered. Its gap and band edges may differ from a random one's by a few tenths of an eV.", "CdZnTe₂ is a small ordered cell, which stands for a crystal whose mixed atoms are usually disordered. Its gap and band edges may differ from a random one's by a few tenths of an eV.", "Nothing tests how far the two crystals would react in time, or whether this interface could be grown. Other faces, endings or oxygen contents can give very different values."], "caution": "Some of these results are doubtful; see the notes after them.", "substrate": {"formula": "BaSrTi2O6", "space_group": "I4mm", "lattice_lengths_A": [5.577, 5.577, 7.928], "face": "(100)", "cells_in_the_ending": 1, "outer_planes_before_relaxing": "O₂, BaSrTi₂O₂ at 1.4 Å, O₄ at 2.8 Å (the cut goes through a plane of O₄, and leaves it partly filled, with O₂)", "on_the_relaxed_bare_face": "each element's outermost atom lies at a depth of 0.0 Å for O, 0.9 Å for Ba, 1.1 Å for Sr and 1.2 Å for Ti", "hse06_gap_eV": 3.31, "r2scan_rvv10_gap_without_spin_orbit_coupling_eV": 2.23, "spin_orbit_coupling_included": true, "bare_ionisation_energy_eV": 7.02, "bare_electron_affinity_eV": 3.72}, "film": {"formula": "CdZnTe2", "space_group": "P-4m2", "lattice_lengths_A": [4.431, 4.431, 6.381], "face": "(100)", "cells_in_the_ending": 1, "outer_planes_before_relaxing": "ZnTe, CdTe at 2.2 Å", "on_the_relaxed_bare_face": "each element's outermost atom lies at a depth of 0.0 Å for Te, 0.8 Å for Zn and 2.3 Å for Cd", "note": "The lattice lengths are the unstrained crystal's, and the bare levels the strained film's.", "hse06_gap_eV": 1.53, "r2scan_rvv10_gap_without_spin_orbit_coupling_eV": 1.36, "spin_orbit_coupling_included": true, "bare_ionisation_energy_eV": 5.44, "bare_electron_affinity_eV": 3.91}, "fit": "3 cells of CdZnTe₂(100) on 2 of BaSrTi₂O₆(100), with [011] along [001], in 88.4 Å² and 200 atoms; the film is strained by +3.0% and +1.2% in the plane and −1.3% along its normal", "values": {"valence_offset_eV": 2.7, "conduction_offset_eV": 0.92, "work_of_separation_J_per_m2": 0.66, "shortest_distance_across_A": 1.95, "interface_dipole_eV": 1.11, "alignment": "staggered (type II), with the lower conduction edge in BaSrTi₂O₆ and the higher valence edge in CdZnTe₂"}, "standard_errors": {}, "definitions": {"valence_offset_eV": "The film's valence edge less the substrate's.", "conduction_offset_eV": "The film's conduction edge less the substrate's.", "work_of_separation_J_per_m2": "The energy to part the interface into two relaxed slabs, with the film still strained.", "shortest_distance_across_A": "The shortest distance between an atom of the substrate and one of the film.", "interface_dipole_eV": "How far joining raises the film's levels against the substrate's, from where a common vacuum level puts them."}, "search": ["the learned potential PET-MAD, with D3's dispersion, relaxed 64 placings of 2 pairs of endings, and has a work of separation of 0.72 J/m² for this one", "BaSrTi₂O₆ ends, before relaxing and in one cell of its face, in O₂, BaSrTi₂O₂ at 1.4 Å, O₄ at 2.8 Å (the cut goes through a plane of O₄, and leaves it partly filled, with O₂)", "CdZnTe₂ ends, before relaxing and in one cell of its face, in ZnTe, CdTe at 2.2 Å", "BaSrTi₂O₆'s indices are on its ordered cell's axes, and its (100) is the (110) face of its parent perovskite", "CdZnTe₂'s indices are on its ordered cell's axes, and its (100) is the (110) face of its parent zincblende"], "other_endings": ["in the same DFT with CdZnTe₂ ending in CdTe, ZnTe at 2.2 Å, which ranks 0.08 J/m² behind: valence offset +2.49 eV, conduction offset +0.72 eV, dipole +0.79 eV and work of separation 0.58 J/m², with a bare ionisation energy of 5.33 eV for CdZnTe₂ and Cd–O nearest across (its joined cell's furthest atom, of Cd, moved 0.63 Å)"], "bonding": "shortest distance across 1.95 Å (Zn–O, the film's atom first); contacts within 1.17 times their covalent radii and 0.7 Å of both atoms' shortest: Zn–O 3.4 per nm² at 1.95–1.98 Å, Te–Ti 2.3 per nm² at 3.02–3.24 Å, Te–Ba 2.3 per nm² at 3.31–3.63 Å, Te–Sr 1.1 per nm² at 3.53 Å", "structure": {"cell_A": [[0.0, 7.928, 0.0], [-11.154, 0.0, 0.0], [0.0, 0.0, 53.76]], "symbols": "O O Ba Sr Ti Ti O O O O O O Ba Sr Ti Ti O O O O O O Ba Sr Ti Ti O O O O O O Ba Sr Ti Ti O O O O O O Ba Sr Ti Ti O O O O O O Ba Sr Ti Ti O O O O O O Ba Sr Ti Ti O O O O O O Ba Sr Ti Ti O O O O O O Ba Sr Ti Ti O O O O O O Ba Sr Ti Ti O O O O O O Ba Sr Ti Ti O O O O O O Ba Sr Ti Ti O O O O O O Ba Sr Ti Ti O O O O O O Ba Sr Ti Ti O O O O Cd Te Zn Te Cd Te Zn Te Cd Te Zn Te Cd Te Zn Te Cd Te Zn Te Cd Te Zn Te Cd Te Zn Te Cd Te Zn Te Cd Te Zn Te Cd Te Zn Te Cd Te Zn Te Cd Te Zn Te Cd Te Zn Te Cd Te Zn Te Cd Te Zn Te", "substrate_atoms": 140, "positions_from_the_learned_potential_A": [[-4.37, 2.05, 6.64], [-1.24, 5.78, 6.63], [-5.58, 7.88, 7.56], [-5.61, 3.92, 7.81], [-2.54, 5.9, 7.8], [-3.07, 1.96, 7.8], [-2.81, 7.87, 7.68], [-2.77, 3.89, 7.79], [-1.52, 5.95, 9.29], [-4.36, 5.86, 8.99], [-4.08, 1.87, 9.28], [-1.24, 1.91, 9.01], [-2.8, 3.93, 10.56], [-2.78, 7.92, 10.55], [-5.64, 1.98, 10.52], [-5.52, 5.98, 10.52], [-5.59, 3.87, 10.52], [-5.56, 7.84, 10.53], [-4.18, 1.91, 11.92], [-1.4, 1.91, 11.92], [-1.39, 5.87, 11.93], [-4.19, 5.87, 11.93], [-5.58, 7.89, 13.32], [-5.58, 3.95, 13.32], [-2.79, 5.95, 13.32], [-2.79, 1.98, 13.32], [-2.79, 7.84, 13.32], [-2.79, 3.88, 13.32], [-1.39, 5.87, 14.71], [-4.19, 5.87, 14.71], [-4.18, 1.91, 14.72], [-1.4, 1.91, 14.72], [-2.79, 3.93, 16.11], [-2.79, 7.92, 16.11], [-5.58, 1.98, 16.11], [-5.58, 5.95, 16.11], [-5.58, 3.88, 16.11], [-5.58, 7.84, 16.11], [-4.18, 1.91, 17.5], [-1.4, 1.91, 17.5], [-1.39, 5.87, 17.51], [-4.19, 5.87, 17.51], [-5.58, 7.89, 18.9], [-5.58, 3.95, 18.9], [-2.79, 5.95, 18.9], [-2.79, 1.98, 18.9], [-2.79, 7.84, 18.9], [-2.79, 3.88, 18.9], [-1.41, 5.89, 20.32], [-4.2, 5.88, 20.26], [-4.14, 1.89, 20.38], [-1.37, 1.91, 20.25], [-2.8, 3.95, 21.64], [-2.79, 7.88, 21.65], [-5.52, 1.97, 21.72], [-5.66, 5.98, 21.72], [-5.57, 3.87, 21.71], [-5.58, 7.87, 21.74], [-4.31, 2.0, 23.27], [-1.52, 1.88, 22.92], [-1.28, 5.94, 23.19], [-4.11, 5.96, 22.98], [-5.61, 0.01, 24.77], [-5.6, 3.97, 24.41], [-2.96, 5.87, 24.34], [-2.6, 1.93, 24.4], [-2.78, 0.04, 24.49], [-2.74, 4.01, 24.37], [-4.13, 5.89, 25.72], [-1.17, 2.19, 25.54], [-9.95, 2.05, 6.64], [-6.82, 5.78, 6.63], [-0.0, 7.88, 7.56], [-0.03, 3.92, 7.81], [-8.11, 5.9, 7.8], [-8.64, 1.96, 7.8], [-8.38, 7.87, 7.68], [-8.35, 3.89, 7.79], [-7.09, 5.95, 9.29], [-9.94, 5.86, 8.99], [-9.66, 1.87, 9.28], [-6.81, 1.91, 9.01], [-8.38, 3.93, 10.56], [-8.36, 7.92, 10.55], [-0.06, 1.98, 10.52], [-11.1, 5.98, 10.52], [-0.01, 3.87, 10.52], [-11.14, 7.84, 10.53], [-9.76, 1.91, 11.92], [-6.97, 1.91, 11.92], [-6.97, 5.87, 11.93], [-9.76, 5.87, 11.93], [0.0, 7.89, 13.32], [0.0, 3.95, 13.32], [-8.37, 5.95, 13.32], [-8.37, 1.98, 13.32], [-8.37, 7.84, 13.32], [-8.37, 3.88, 13.32], [-6.97, 5.87, 14.71], [-9.76, 5.87, 14.71], [-9.76, 1.91, 14.72], [-6.97, 1.91, 14.72], [-8.37, 3.93, 16.11], [-8.37, 7.92, 16.11], [0.0, 1.98, 16.11], [0.0, 5.95, 16.11], [0.0, 3.88, 16.11], [0.0, 7.84, 16.11], [-9.76, 1.91, 17.5], [-6.97, 1.91, 17.5], [-6.97, 5.87, 17.51], [-9.76, 5.87, 17.51], [0.0, 7.89, 18.9], [0.0, 3.95, 18.9], [-8.37, 5.95, 18.9], [-8.37, 1.98, 18.9], [-8.37, 7.84, 18.9], [-8.37, 3.88, 18.9], [-7.0, 5.9, 20.35], [-9.79, 5.86, 20.23], [-9.73, 1.9, 20.35], [-6.96, 1.91, 20.32], [-8.35, 3.92, 21.67], [-8.37, 7.86, 21.72], [-11.14, 1.97, 21.64], [-11.15, 5.97, 21.68], [-0.02, 3.86, 21.67], [-11.13, 7.85, 21.68], [-9.9, 1.93, 23.23], [-6.98, 1.87, 23.14], [-6.79, 5.83, 23.2], [-9.68, 5.82, 22.89], [-0.03, 7.88, 24.56], [-0.03, 3.94, 24.29], [-8.64, 5.86, 24.53], [-8.3, 1.96, 24.39], [-8.46, 7.74, 24.33], [-8.35, 3.84, 24.44], [-10.07, 5.72, 25.5], [-7.56, 1.62, 26.0], [-1.22, 6.35, 46.43], [-0.18, 3.88, 47.13], [-0.94, 2.8, 44.87], [-11.07, 0.29, 44.84], [-0.94, 6.73, 42.65], [-0.07, 4.02, 42.65], [-0.94, 2.78, 40.46], [-11.07, 0.28, 40.46], [-0.94, 6.73, 38.27], [-0.07, 4.02, 38.27], [-0.94, 2.78, 36.09], [-11.07, 0.28, 36.09], [-0.94, 6.73, 33.9], [-0.07, 4.02, 33.9], [-0.91, 2.79, 31.67], [-11.07, 0.29, 31.8], [-0.91, 6.58, 29.71], [-0.13, 3.93, 29.39], [-1.24, 2.31, 27.49], [-10.83, 0.25, 27.83], [-4.94, 1.07, 46.43], [-3.89, 6.53, 47.13], [-4.66, 5.44, 44.87], [-3.64, 2.93, 44.84], [-4.66, 1.45, 42.65], [-3.79, 6.67, 42.65], [-4.66, 5.42, 40.46], [-3.63, 2.92, 40.46], [-4.66, 1.45, 38.27], [-3.79, 6.67, 38.27], [-4.66, 5.42, 36.09], [-3.63, 2.92, 36.09], [-4.66, 1.45, 33.9], [-3.79, 6.67, 33.9], [-4.7, 5.39, 31.73], [-3.61, 2.91, 31.72], [-4.67, 1.35, 29.6], [-3.74, 6.6, 29.58], [-4.63, 5.27, 27.49], [-3.94, 2.66, 27.23], [-8.66, 3.71, 46.43], [-7.61, 1.24, 47.13], [-8.37, 0.15, 44.87], [-7.36, 5.57, 44.84], [-8.38, 4.09, 42.65], [-7.51, 1.38, 42.65], [-8.38, 0.14, 40.46], [-7.35, 5.57, 40.46], [-8.38, 4.09, 38.27], [-7.51, 1.38, 38.27], [-8.38, 0.14, 36.09], [-7.35, 5.57, 36.09], [-8.38, 4.09, 33.9], [-7.51, 1.38, 33.9], [-8.4, 0.15, 31.73], [-7.41, 5.58, 31.66], [-8.43, 4.24, 29.32], [-7.45, 1.58, 29.72], [-8.2, 0.5, 27.46], [-7.26, 5.82, 27.22]], "relaxed_positions_A": [[-4.37, 2.05, 6.64], [-1.24, 5.78, 6.63], [-5.58, 7.88, 7.56], [-5.61, 3.92, 7.81], [-2.54, 5.9, 7.8], [-3.07, 1.96, 7.8], [-2.81, 7.87, 7.68], [-2.77, 3.89, 7.79], [-1.52, 5.95, 9.29], [-4.36, 5.86, 8.99], [-4.08, 1.87, 9.28], [-1.24, 1.91, 9.01], [-2.8, 3.93, 10.56], [-2.78, 7.92, 10.55], [-5.64, 1.98, 10.52], [-5.52, 5.98, 10.52], [-5.59, 3.87, 10.52], [-5.56, 7.84, 10.53], [-4.18, 1.91, 11.92], [-1.4, 1.91, 11.92], [-1.39, 5.87, 11.93], [-4.19, 5.87, 11.93], [-5.58, 7.89, 13.32], [-5.58, 3.95, 13.32], [-2.79, 5.95, 13.32], [-2.79, 1.98, 13.32], [-2.79, 7.84, 13.32], [-2.79, 3.88, 13.32], [-1.39, 5.87, 14.71], [-4.19, 5.87, 14.71], [-4.18, 1.91, 14.72], [-1.4, 1.91, 14.72], [-2.79, 3.93, 16.11], [-2.79, 7.92, 16.11], [-5.58, 1.98, 16.11], [-5.58, 5.95, 16.11], [-5.58, 3.88, 16.11], [-5.58, 7.84, 16.11], [-4.18, 1.91, 17.5], [-1.4, 1.91, 17.5], [-1.39, 5.87, 17.51], [-4.19, 5.87, 17.51], [-5.58, 7.89, 18.9], [-5.58, 3.95, 18.9], [-2.79, 5.95, 18.9], [-2.79, 1.98, 18.9], [-2.79, 7.84, 18.9], [-2.79, 3.88, 18.9], [-1.41, 5.89, 20.31], [-4.2, 5.87, 20.25], [-4.15, 1.89, 20.37], [-1.37, 1.91, 20.24], [-2.79, 3.95, 21.64], [-2.79, 7.88, 21.65], [-5.52, 1.98, 21.72], [-5.66, 5.98, 21.72], [-5.58, 3.87, 21.69], [-5.58, 7.87, 21.73], [-4.32, 1.99, 23.25], [-1.52, 1.88, 22.91], [-1.28, 5.93, 23.17], [-4.1, 5.96, 22.97], [-5.61, -0.0, 24.76], [-5.61, 3.96, 24.43], [-2.96, 5.89, 24.35], [-2.6, 1.95, 24.4], [-2.78, 0.02, 24.47], [-2.74, 4.0, 24.35], [-4.16, 5.86, 25.7], [-1.18, 2.19, 25.53], [-9.95, 2.05, 6.64], [-6.82, 5.78, 6.63], [-0.0, 7.88, 7.56], [-0.03, 3.92, 7.81], [-8.11, 5.9, 7.8], [-8.64, 1.96, 7.8], [-8.38, 7.87, 7.68], [-8.35, 3.89, 7.79], [-7.09, 5.95, 9.29], [-9.94, 5.86, 8.99], [-9.66, 1.87, 9.28], [-6.81, 1.91, 9.01], [-8.38, 3.93, 10.56], [-8.36, 7.92, 10.55], [-0.06, 1.98, 10.52], [-11.1, 5.98, 10.52], [-0.01, 3.87, 10.52], [-11.14, 7.84, 10.53], [-9.76, 1.91, 11.92], [-6.97, 1.91, 11.92], [-6.97, 5.87, 11.93], [-9.76, 5.87, 11.93], [0.0, 7.89, 13.32], [0.0, 3.95, 13.32], [-8.37, 5.95, 13.32], [-8.37, 1.98, 13.32], [-8.37, 7.84, 13.32], [-8.37, 3.88, 13.32], [-6.97, 5.87, 14.71], [-9.76, 5.87, 14.71], [-9.76, 1.91, 14.72], [-6.97, 1.91, 14.72], [-8.37, 3.93, 16.11], [-8.37, 7.92, 16.11], [0.0, 1.98, 16.11], [0.0, 5.95, 16.11], [0.0, 3.88, 16.11], [0.0, 7.84, 16.11], [-9.76, 1.91, 17.5], [-6.97, 1.91, 17.5], [-6.97, 5.87, 17.51], [-9.76, 5.87, 17.51], [0.0, 7.89, 18.9], [0.0, 3.95, 18.9], [-8.37, 5.95, 18.9], [-8.37, 1.98, 18.9], [-8.37, 7.84, 18.9], [-8.37, 3.88, 18.9], [-7.0, 5.9, 20.34], [-9.79, 5.85, 20.22], [-9.74, 1.9, 20.33], [-6.97, 1.91, 20.31], [-8.35, 3.92, 21.67], [-8.37, 7.87, 21.72], [-11.14, 1.97, 21.64], [-11.15, 5.97, 21.68], [-0.02, 3.86, 21.66], [-11.13, 7.85, 21.66], [-9.91, 1.92, 23.21], [-6.98, 1.88, 23.13], [-6.79, 5.83, 23.19], [-9.67, 5.84, 22.88], [-0.04, 7.88, 24.53], [-0.02, 3.94, 24.3], [-8.64, 5.87, 24.53], [-8.3, 1.94, 24.39], [-8.47, 7.76, 24.33], [-8.38, 3.83, 24.43], [-10.07, 5.73, 25.48], [-7.51, 1.63, 25.98], [-1.23, 6.35, 46.43], [-0.18, 3.88, 47.13], [-0.94, 2.8, 44.87], [-11.08, 0.29, 44.84], [-0.95, 6.74, 42.65], [-0.08, 4.02, 42.65], [-0.95, 2.78, 40.46], [-11.08, 0.28, 40.46], [-0.95, 6.74, 38.28], [-0.08, 4.02, 38.28], [-0.95, 2.78, 36.09], [-11.08, 0.28, 36.09], [-0.95, 6.74, 33.9], [-0.08, 4.02, 33.9], [-0.9, 2.8, 31.67], [-11.08, 0.29, 31.8], [-0.9, 6.59, 29.72], [-0.13, 3.94, 29.37], [-1.28, 2.29, 27.5], [-10.82, 0.26, 27.8], [-4.94, 1.07, 46.43], [-3.9, 6.53, 47.13], [-4.66, 5.44, 44.87], [-3.64, 2.93, 44.84], [-4.67, 1.45, 42.65], [-3.79, 6.67, 42.65], [-4.66, 5.42, 40.46], [-3.64, 2.92, 40.46], [-4.67, 1.45, 38.28], [-3.79, 6.67, 38.28], [-4.66, 5.42, 36.09], [-3.64, 2.92, 36.09], [-4.67, 1.45, 33.9], [-3.79, 6.67, 33.9], [-4.7, 5.39, 31.74], [-3.6, 2.91, 31.72], [-4.68, 1.34, 29.65], [-3.73, 6.61, 29.57], [-4.62, 5.27, 27.5], [-3.96, 2.64, 27.25], [-8.66, 3.71, 46.43], [-7.62, 1.24, 47.13], [-8.38, 0.16, 44.87], [-7.36, 5.57, 44.84], [-8.39, 4.09, 42.65], [-7.51, 1.38, 42.65], [-8.38, 0.14, 40.46], [-7.36, 5.57, 40.46], [-8.39, 4.09, 38.28], [-7.51, 1.38, 38.28], [-8.38, 0.14, 36.09], [-7.36, 5.57, 36.09], [-8.39, 4.09, 33.9], [-7.51, 1.38, 33.9], [-8.41, 0.14, 31.74], [-7.41, 5.58, 31.65], [-8.44, 4.25, 29.34], [-7.45, 1.59, 29.73], [-8.17, 0.54, 27.46], [-7.26, 5.83, 27.22]], "largest_force_eV_per_A": 0.009}, "notes_on_the_results": {"warnings": ["BaSrTi₂O₆'s bare levels, and so the dipole, are those of its partly filled plane, and may be far from a real surface's. So may the line-up, where the crystals hardly bond."]}, "run_times": ["structure search with the learned potential PET-MAD and D3 (200 atoms): 884 s on 16 vCPUs (AMD EPYC).", "r²SCAN+rVV10 potentials and edges of a bulk crystal in our DFT code, 2 runs (4 to 10 atoms): 5 to 10 s each on 16 vCPUs (AMD EPYC).", "HSE06 band edges of a bulk crystal in our DFT code, 2 runs (4 to 10 atoms): 8 to 11 s each on 16 vCPUs (AMD EPYC).", "r²SCAN+rVV10 relaxation of a slab in our DFT code, 5 runs (60 to 200 atoms): 52 to 1,880 s each on 16 vCPUs (Intel Xeon).", "r²SCAN+rVV10 single point of a slab in our DFT code, 5 runs (60 to 200 atoms): 60 to 740 s each on 16 vCPUs (AMD EPYC, Intel Xeon)."]}